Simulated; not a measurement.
{"formula": "Fr2PuTe3", "space_group": "C2/m", "property": "Bader charges", "method": {"name": "r²SCAN+rVV10, with Bader's analysis of the density", "program": "our DFT code", "known_error": "In our tests on over 100 crystals, our DFT code's and VASP's mean charges of an element differed by 0.01 e in the median, and by about 0.3 e at most, in perchlorates, where our DFT code's match a calculation with all the electrons."}, "notes": ["A Bader charge is not an oxidation state: in a salt it's usually smaller, and in an alloy it also counts how the atoms share the space.", "Our own script averages the atoms' charges, and gives any maximum of the density on a bond between two like atoms of a non-metal or metalloid to those atoms.", "The values leave out spin–orbit coupling.", "The remaining notes are on the crystal's structure and ground state.", "Nearly all the compounds of Fr from which the hull is built are copies of like elements' compounds, so a missing competing phase is likelier than usual.", "A partly filled 5f shell has several states in r²SCAN, and a calculation can end in one that is up to 0.1 eV per atom above the lowest, with another gap and another ranking of the magnetic orders.", "The ground state's band edges weren't searched for again with spin–orbit coupling, so its gap with that may be too wide. The ground state's two gaps alone don't show whether spin–orbit coupling has inverted the bands.", "r²SCAN+rVV10 can choose the wrong magnetic order, or give one to a crystal that really has none."], "caution": "The crystal's structure or ground state is in some doubt; see the notes after the results.", "structure": {"cell": {"a": 8.376, "b": 14.602, "c": 9.357, "beta": 107.95}, "sites": [["Fr", "2a", 0, 0, 0], ["Fr", "2d", 0, 0.5, 0.5], ["Fr", "4g", 0, 0.3571, 0], ["Pu", "4h", 0, 0.1692, 0.5], ["Te", "4i", 0.1708, 0, 0.6845], ["Te", "8j", 0.235, 0.1974, 0.3019]], "relaxed_in": "r²SCAN+rVV10", "starting_structure": "a guess, made by putting other elements into a structure that a learned potential had relaxed, and scaling its cell"}, "values": {"mean_charges_e": {"Fr": 0.76, "Pu": 1.65, "Te": -1.05}, "mean_basin_volumes_Å3": {"Fr": 46.0, "Pu": 23.3, "Te": 51.7}}, "ground_state": {"method": "r²SCAN+rVV10", "program": "our DFT code", "energy_above_hull_meV_per_atom": 101, "magnetic_order": "antiferromagnetic"}, "notes_on_the_results": {"notes": ["The remaining notes are on the crystal's structure and ground state.", "The ground state's moments on plutonium are the spins alone, without the orbital moments that spin–orbit coupling brings. The real moments on plutonium, and their order, may be quite different, or they may vanish.", "In r²SCAN+rVV10, a gap as narrow as this crystal's is often half the real one, or less."]}, "run_times": {"this_property": ["Our DFT code, r²SCAN+rVV10 single point with Bader charges (24 atoms, 45 k-points, spin-polarised): 6.4 min on 32 vCPUs (Intel Xeon)."]}}